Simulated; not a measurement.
{"property": "how strain changes a point defect's energies", "host": "rock-salt MgO", "formula": "MgO", "defect": "vanadium on a site of Mg", "symbol": "V_Mg", "method": "Plane-wave PAW DFT, in a supercell of 160 sites with one k-point away from Γ, Gaussian smearing of 0.01 eV and no symmetry, at 0 K and without vibrations, dispersion or spin–orbit coupling. Each charge starts from its own lowest site, structure and spin, which a search of many sites, rebonded shapes and random moves had found in r²SCAN and HSE06, without strain. HSE06 relaxed the atoms to 0.005 eV/Å without strain, and to 0.01 at each strain of the series. DD-r²SCAN and r²SCAN each moved the atoms again, without strain. Each method has its own lattice and elastic constants, and its cutoff's middle is 510 eV in HSE06, 570 eV in DD-r²SCAN and 570 eV in r²SCAN. DD-r²SCAN is a dielectric-dependent global hybrid on r²SCAN, whose 33.3% of exact exchange is the inverse of r²SCAN's optical permittivity. G₀W₀ gives only the slope of the host's gap, on r²SCAN's orbitals and lattice and among 6×6×6 k-points. Each relaxed cell was searched for lower electronic states, with an open shell's net spin held. A strained one starts from the unstrained structure and magnetic order, so another form may come lower under strain. Dipoles come from the stress less the perfect supercell's, averaged over the defect's own symmetry. Charged formation energies have Kumagai and Oba's correction, with r²SCAN's static permittivity and its slope in the strain. Their dipoles take the band edge's own slope, in place of the program's estimated offset.", "known_error": "Against measurements, and as a share of their mean size, HSE06 missed the volumes of 12 dopants in Si, Ge, GaAs and diamond by 20% on average, the pressure shifts of 16 levels in Si, Ge, GaAs and InP by 19%, and the traceless dipoles of 6 defects in Si and diamond by 26%, with every clear sign right. Most of those levels' shifts are largely the band's own. No other host was checked, and so no oxide or nitride.", "definitions": "Strain and stress are positive in tension. The conventional cell's a lies along x and its b in the plane of x and y, and tensors are listed as xx, yy, zz, yz, xz and xy. The elastic dipole is minus the formation energy's slope in the strain, with the atoms' chemical potentials fixed. The relaxation volume is that energy's slope in the pressure, where 1 Å³ is 6.24 meV/GPa. It's the crystal's change of volume at a fixed number of sites. An atom's listed neighbours are only its nearest, and may leave out bonds that are over about a tenth longer. A charged defect's values depend on where its electrons go, and have the Fermi level tied to the valence band's top unless they name the conduction band. Where a strain splits either edge, dipoles and slopes take its mean, while the series takes the highest valence state and the lowest conduction one. Under biaxial strain the crystal is a film on the named plane with a free face, and under uniaxial stress a bar along the named direction with free sides, both by linear elasticity. Slopes are for the printed orientation under each equivalent plane or direction. The series takes at each sign the one that lowers the energy most, as if the defect could turn. Each charge is oriented and turned by itself, so the difference of two charges' printed slopes needn't be a level's.", "notes": ["By the search it can also take the charge +3, at which it wasn't strained.", "All the methods share a supercell and k-point that needn't have the host's symmetry. Where an unpaired electron has nearly equal orbitals to choose from, that can pick one or turn the dipole."], "host_crystal": {"space_group": "Fm-3m", "a_b_c_Å": {"HSE06": [4.202, 4.202, 4.202], "DD-r²SCAN": [4.166, 4.166, 4.166], "r²SCAN": [4.204, 4.204, 4.204]}, "volume_per_atom_Å3": {"HSE06": 9.27, "DD-r²SCAN": 9.04, "r²SCAN": 9.29}, "bulk_modulus_GPa": {"HSE06": 167, "DD-r²SCAN": 181, "r²SCAN": 167}, "elastic_constants_in_HSE06_GPa": {"C11": 306, "C12": 97, "C44": 155}, "band_gap_eV": {"HSE06": 6.55, "DD-r²SCAN": 8.94, "r²SCAN": 5.69}, "gap_under_pressure_meV_per_GPa": {"HSE06": 64.5, "DD-r²SCAN": 64.7, "r²SCAN": 61.2, "G₀W₀": 73.0}, "dipole_to_add_per_unit_charge_for_the_conduction_band_in_HSE06_eV": [10.8, 10.8, 10.8, 0.0, 0.0, 0.0]}, "states": [{"charge": 2, "net_spin_μB": 1, "structure_in_HSE06": {"point_group_within_0.04_Å": "4/mmm", "in_words": "One V has 6 O at 1.89 to 1.99 Å, and lies on a site of Mg, which in the perfect crystal has 6 neighbours at a mean 2.10 Å. The largest moments, in μB, are 0.92 on V.", "nearest_atoms_Å": ["V 0.00 0.00 0.00", "O 0.00 1.89 0.00", "O 0.00 -1.89 0.00", "O -1.99 0.00 0.00", "O 0.00 0.00 -1.99", "O 0.00 0.00 1.99", "O 1.99 0.00 0.00"]}, "Bader_charges_and_volumes_in_HSE06": "V +2.25 e and 6.7 Å³; the perfect host's Mg +1.74 e and 4.5 Å³; the perfect host's O -1.74 e and 14.1 Å³", "elastic_dipole_eV": {"HSE06": [2.1, 1.2, 2.1, 0.0, 0.0, 0.0], "DD-r²SCAN": [2.2, 1.2, 2.2, 0.0, 0.0, 0.0], "r²SCAN": [2.5, 1.5, 2.5, 0.0, 0.0, 0.0]}, "relaxation_volume_Å3": {"HSE06": 1.7, "DD-r²SCAN": 1.6, "r²SCAN": 2.1}, "relaxation_volume_with_the_Fermi_level_at_the_conduction_band_Å3": {"HSE06": 22.3, "DD-r²SCAN": 22.4, "r²SCAN": 21.7}, "slopes_of_the_formation_energy": {"meV_per_%_of_biaxial_strain": {"(0 0 1), (1 0 0)": {"HSE06": -19, "DD-r²SCAN": -20, "r²SCAN": -25}, "(0 1 0)": {"HSE06": -34, "DD-r²SCAN": -37, "r²SCAN": -41}}, "meV_per_%_of_strain_under_uniaxial_stress": {"[1 1 0], [1 -1 0], [0 1 1], [0 1 -1]": {"HSE06": -9, "DD-r²SCAN": -10, "r²SCAN": -12}, "[1 0 -1], [1 0 1]": {"HSE06": -16, "DD-r²SCAN": -17, "r²SCAN": -20}}}}, {"charge": 1, "net_spin_μB": 2, "structure_in_HSE06": {"point_group_within_0.04_Å": "m-3m", "in_words": "One V has 6 O at 2.04 Å, and lies on a site of Mg, which in the perfect crystal has 6 neighbours at a mean 2.10 Å. The largest moments, in μB, are 1.76 on V.", "nearest_atoms_Å": ["V 0.00 0.00 0.00", "O -2.04 0.00 0.00", "O 0.00 2.04 0.00", "O 0.00 0.00 -2.04", "O 0.00 0.00 2.04", "O 0.00 -2.04 0.00", "O 2.04 0.00 0.00"]}, "Bader_charges_and_volumes_in_HSE06": "V +1.94 e and 7.7 Å³", "elastic_dipole_eV": {"HSE06": [0.3, 0.3, 0.3, 0.0, 0.0, 0.0], "DD-r²SCAN": [0.7, 0.7, 0.7, 0.0, 0.0, 0.0], "r²SCAN": [0.5, 0.5, 0.5, 0.0, 0.0, 0.0]}, "relaxation_volume_Å3": {"HSE06": 0.3, "DD-r²SCAN": 0.6, "r²SCAN": 0.5}, "relaxation_volume_with_the_Fermi_level_at_the_conduction_band_Å3": {"HSE06": 10.6, "DD-r²SCAN": 11.0, "r²SCAN": 10.3}, "slopes_of_the_formation_energy": {"meV_per_%_of_biaxial_strain": {"(0 0 1), (0 1 0), (1 0 0)": {"HSE06": -4, "DD-r²SCAN": -10, "r²SCAN": -7}}, "meV_per_%_of_strain_under_uniaxial_stress": {"[1 1 0], [1 -1 0], [1 0 -1], [0 1 1], [1 0 1], [0 1 -1]": {"HSE06": -2, "DD-r²SCAN": -5, "r²SCAN": -3}}}}, {"charge": 0, "net_spin_μB": 3, "structure_in_HSE06": {"point_group_within_0.04_Å": "m-3m", "in_words": "One V has 6 O at 2.14 Å and 12 Mg at 2.98 Å, and lies on a site of Mg, which in the perfect crystal has 6 neighbours at a mean 2.10 Å. The largest moments, in μB, are 2.56 on V.", "nearest_atoms_Å": ["V 0.00 0.00 0.00", "O 0.00 0.00 -2.14", "O 0.00 0.00 2.14", "O 0.00 -2.14 0.00", "O 2.14 0.00 0.00", "O -2.14 0.00 0.00", "O 0.00 2.14 0.00", "Mg -2.10 2.10 0.00", "Mg -2.10 0.00 2.10", "Mg 0.00 2.10 2.10", "Mg 2.10 2.10 0.00", "Mg -2.10 -2.10 0.00", "Mg 0.00 -2.10 -2.10", "Mg 2.10 0.00 -2.10", "Mg 2.10 -2.10 0.00", "Mg -2.10 0.00 -2.10", "Mg 0.00 2.10 -2.10", "Mg 0.00 -2.10 2.10", "Mg 2.10 0.00 2.10"]}, "Bader_charges_and_volumes_in_HSE06": "V +1.45 e and 9.4 Å³", "elastic_dipole_eV": {"HSE06": [1.8, 1.8, 1.8, 0.0, 0.0, 0.0], "DD-r²SCAN": [2.5, 2.5, 2.5, 0.0, 0.0, 0.0], "r²SCAN": [1.8, 1.8, 1.8, 0.0, 0.0, 0.0]}, "relaxation_volume_Å3": {"HSE06": 1.8, "DD-r²SCAN": 2.2, "r²SCAN": 1.8}, "slopes_of_the_formation_energy": {"meV_per_%_of_biaxial_strain": {"(0 0 1), (0 1 0), (1 0 0)": {"HSE06": -25, "DD-r²SCAN": -35, "r²SCAN": -26}}, "meV_per_%_of_strain_under_uniaxial_stress": {"[1 1 0], [1 -1 0], [1 0 -1], [0 1 1], [1 0 1], [0 1 -1]": {"HSE06": -12, "DD-r²SCAN": -17, "r²SCAN": -12}}}}], "levels": [{"transition": "(+2/+1)", "above_the_valence_band_eV": {"HSE06": 1.81, "DD-r²SCAN": 2.39, "r²SCAN": 1.36}, "growth_of_its_distance_from_the_valence_band_meV_per_GPa": {"HSE06": -9, "DD-r²SCAN": -6, "r²SCAN": -10}, "growth_of_its_distance_from_the_conduction_band_meV_per_GPa": {"HSE06": 73, "DD-r²SCAN": 71, "r²SCAN": 71}}, {"transition": "(+1/0)", "above_the_valence_band_eV": {"HSE06": 3.72, "DD-r²SCAN": 4.62, "r²SCAN": 2.99}, "growth_of_its_distance_from_the_valence_band_meV_per_GPa": {"HSE06": 9, "DD-r²SCAN": 10, "r²SCAN": 8}, "growth_of_its_distance_from_the_conduction_band_meV_per_GPa": {"HSE06": 55, "DD-r²SCAN": 55, "r²SCAN": 53}}], "agreement_of_the_methods": "Each of the defect's volumes and slopes has 3 methods. Of the 15 that aren't close to zero, they agree on every sign, and their range is a median 22% of the largest size. They agree on the order of the charges' volumes.", "series_in_HSE06": {"hydrostatic_pressure": {"volume_change_%": [-1.5, 0.0, 1.5], "pressure_GPa": [2.59, 0.0, -2.42], "band_gap_eV": [6.718, 6.554, 6.395], "charge_+2": {"change_in_formation_energy_meV": [28, 0, -27], "the_same_at_the_conduction_band_meV": [355, 0, -346], "mean_distance_from_V_to_its_6_nearest_O_Å": [1.95, 1.955, 1.96]}, "charge_+1": {"change_in_formation_energy_meV": [6, 0, -4], "the_same_at_the_conduction_band_meV": [169, 0, -163], "mean_distance_from_V_to_its_6_nearest_O_Å": [2.034, 2.041, 2.048]}, "charge_0": {"change_in_formation_energy_meV": [29, 0, -27], "mean_distance_from_V_to_its_6_nearest_O_Å": [2.127, 2.137, 2.147]}, "(+2/+1)_above_the_valence_band_eV": [1.788, 1.81, 1.832], "(+1/0)_above_the_valence_band_eV": [3.739, 3.717, 3.694]}, "biaxial_strain_on_(0 0 1)_unless_another_is_named": {"strain_%": [-2.0, -1.0, 0.0, 1.0, 2.0], "stress_GPa": [-7.76, -3.63, 0.0, 3.2, 6.02], "volume_change_per_unit_strain": 1.36, "band_gap_eV": [6.792, 6.671, 6.554, 6.392, 6.232], "rise_of_the_valence_top_beyond_its_mean_slope_meV": [51, 29, 0, 15, 28], "charge_+2": {"plane": ["(0 0 1)", "(0 0 1)", null, "(0 1 0)", "(0 1 0)"], "change_in_formation_energy_meV": [130, 74, 0, -7, -27], "the_same_at_the_conduction_band_meV": [605, 307, 0, -332, -672], "mean_distance_from_V_to_its_6_nearest_O_Å": [1.946, 1.951, 1.955, 1.96, 1.965]}, "charge_+1": {"change_in_formation_energy_meV": [46, 30, 0, 9, 14], "the_same_at_the_conduction_band_meV": [283, 146, 0, -153, -308], "mean_distance_from_V_to_its_6_nearest_O_Å": [2.029, 2.035, 2.041, 2.048, 2.054]}, "charge_0": {"change_in_formation_energy_meV": [66, 29, 0, -21, -36], "mean_distance_from_V_to_its_6_nearest_O_Å": [2.119, 2.128, 2.137, 2.145, 2.154]}, "(+2/+1)_above_the_valence_band_eV": [1.726, 1.765, 1.81, 1.826, 1.851], "(+1/0)_above_the_valence_band_eV": [3.737, 3.716, 3.717, 3.686, 3.666]}, "uniaxial_stress_along_[1 1 0]_unless_another_is_named": {"strain_%": [-1.0, 0.0, 1.0], "stress_GPa": [-3.36, 0.0, 3.15], "volume_change_per_unit_strain": 0.65, "band_gap_eV": [6.59, 6.554, 6.438], "rise_of_the_valence_top_beyond_its_mean_slope_meV": [33, 0, 45], "charge_+2": {"direction": ["[1 1 0]", null, "[1 0 -1]"], "change_in_formation_energy_meV": [74, 0, 74], "the_same_at_the_conduction_band_meV": [145, 0, -159], "mean_distance_from_V_to_its_6_nearest_O_Å": [1.953, 1.955, 1.957]}, "charge_+1": {"change_in_formation_energy_meV": [34, 0, 43], "the_same_at_the_conduction_band_meV": [69, 0, -73], "mean_distance_from_V_to_its_6_nearest_O_Å": [2.038, 2.041, 2.044]}, "charge_0": {"change_in_formation_energy_meV": [12, 0, -12], "mean_distance_from_V_to_its_6_nearest_O_Å": [2.132, 2.137, 2.141]}, "(+2/+1)_above_the_valence_band_eV": [1.77, 1.81, 1.779], "(+1/0)_above_the_valence_band_eV": [3.695, 3.717, 3.661]}}, "run_times": ["HSE06 relaxation and search for lower states of the perfect supercell, in the DFT code (160 atoms): 27 s on one H100.", "HSE06 relaxation and search for lower states, in the DFT code, 3 runs (160 atoms): 33 to 80 s each on one H100.", "HSE06 relaxations and searches for lower states under strain of the perfect supercell, in the DFT code (160 atoms): 40 s on one H100.", "HSE06 relaxations and searches for lower states under strain of the perfect supercell, in the DFT code, 4 runs (160 atoms): 38 to 82 s each on one H200.", "HSE06 relaxations and searches for lower states under strain, in the DFT code, 3 runs (160 atoms): 157 to 515 s each on one H100.", "DD-r²SCAN relaxation and search for lower states of the perfect supercell, in the DFT code (160 atoms): 33 s on one H200.", "DD-r²SCAN relaxation and search for lower states, in the DFT code, 3 runs (160 atoms): 38 to 112 s each on one H100.", "r²SCAN relaxation and search for lower states of the perfect supercell, in the DFT code (160 atoms): 104 s on 8 vCPUs (AMD EPYC).", "r²SCAN relaxation and search for lower states, in the DFT code, 3 runs (160 atoms): 757 to 2,447 s each on 8 vCPUs (Intel Xeon)."]}